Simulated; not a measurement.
{"property": "nucleation of a metal on a surface: a small cluster, flat against heaped", "metal": "Rh", "atoms": 4, "substrate": "bare AlN(10-10)", "series": ["Rh clusters on bare AlN(10-10), by the number of atoms", "Clusters of 4 atoms on bare AlN(10-10), by the metal", "Clusters of 4 Rh atoms, by the substrate"], "slab": "The slab was cut from the bulk crystal, with 4 bilayers and a bare, relaxed back. The lowest 2 are held. Its cell has 96 atoms.", "method": "Plane-wave PAW DFT, with a dipole correction, a 2×2 k-mesh and 0.03 eV of Gaussian smearing, from which the energies are extrapolated to none. r²SCAN+rVV10 (cutoff 510 eV) chose the structures. PBEsol (510 eV) and rev-vdW-DF2 (510 eV) relaxed those again wherever they give a value, with no wider search. All are on r²SCAN+rVV10's lattice. HSE06+D3(BJ) (510 eV) gives single points on r²SCAN+rVV10's structures. In the DFT code each final energy had a search for lower electronic states with collinear spins, which doesn't try every magnetic order. There is no spin–orbit, zero-point or thermal term, and no vibrations were calculated. The free atom is in each method's lowest state, which needn't be the real atom's.", "search": "The learned potentials PET-MAD-S v1.6.0 and PET-OMat-S v1.0.0 (with D3) and a third one relaxed 470 random, grown and altered starts, and any that split or came within 4.3 Å of its periodic image was dropped. r²SCAN+rVV10 at 450 eV on a 1×1 k-mesh shifted off Γ began to relax 19 of their low structures, and went on with 7, of which 2 had the full settings. A potential also chose some of the relaxations' steps, but every structure here ends on DFT's own forces (at most 0.06 eV/Å, or 0.08 in the other relaxed methods).", "definitions": "A cluster is heaped if an atom sits on top of others, or stands over 1.2 Å above one and clearly further from the slab, so an upright one counts. Any other is called flat, and can be tilted, puckered or even three-dimensional. Either may be a saddle. One under which a bond of the slab has parted counts apart, as reacted. Reactions, alloying and defects weren't searched for. But for their difference, the energies are of the lower of flat and heaped, and a positive binding is a gain.", "known_errors": "This method missed our own marks against measurements. In r²SCAN+rVV10, dimers' binding on metals had a median error of 47% (0.09 eV; always guessing the measured median gives 34%), too strong in 6 of 14, with the right sign in 10 of 11 changes over 0.1 eV. Lone atoms' binding, nearly all on metals, had a median error of 26% (0.53 eV; always guessing the measured median gives 15%), too strong in 21 of 26, with the right sign in 48 of 62 changes over 0.1 eV. Whether the flat cluster of six is the lower gave the observed wetting in 50 of 59 pairs, and wrongly said 'wets' in 9 and 'does not wet' in 0, while guessing that metals alone are wetted gets 50. No nitride, silica or passivated face was among these. A search of twice the effort from another seed, on 25 random pairs of this sort, ended over 0.1 eV lower for 8 of 129 structures and as much higher for 1 (by at most 1.2 eV, or 11% of that one's binding against free atoms). It found 6 forms that the first hadn't, and missed 3. With a denser mesh (and a metal one layer thicker) or a wider sheet, the binding per atom of 12 clusters of four against free atoms moved by at most 0.09 eV (2%). Heaped less flat moved by at most 0.11 eV (10% of its mean size), but for one case whose new search missed the lowest heap, by 2.0 eV.", "doubts": ["Some of these results are doubtful; see the notes after them."], "energies_eV": {"heaped less flat, for the whole cluster (positive if flat is lower)": {"r²SCAN+rVV10": 0.11, "PBEsol": 0.32, "rev-vdW-DF2": 0.5, "HSE06+D3(BJ)": 0.16}, "binding per atom, against lone adatoms": {"r²SCAN+rVV10": 0.71, "PBEsol": 0.79, "rev-vdW-DF2": 0.81, "HSE06+D3(BJ)": 0.49}, "binding of the last atom, against a lone adatom": {"r²SCAN+rVV10": 0.92, "PBEsol": 0.92, "rev-vdW-DF2": 0.96}, "energy per atom over the bulk metal": {"r²SCAN+rVV10": 1.71, "PBEsol": 1.8, "rev-vdW-DF2": 1.62}, "binding per atom, against free atoms": {"r²SCAN+rVV10": 4.08, "PBEsol": 4.87, "rev-vdW-DF2": 4.49, "HSE06+D3(BJ)": 3.68}, "binding against two clusters, of 2 and 2 atoms": {"r²SCAN+rVV10": 0.84, "PBEsol": 0.95, "rev-vdW-DF2": 0.85, "HSE06+D3(BJ)": 0.46}}, "agreement_on_the_sign": {"heaped less flat, for the whole cluster (positive if flat is lower)": "all 4 methods agree", "binding per atom, against lone adatoms": "all 4 methods agree"}, "structures_in_r²SCAN+rVV10": {"surface_cell_ang": [[10.56, 0.0], [-4.69, 8.77]], "flat": {"shape": "a line", "raised_atoms": 0, "distances_between_neighbours_ang": [2.55, 2.55, 2.75], "each_atom's_nearest_in_the_slab_ang": ["N 2.00", "N 2.00", "N 2.06", "N 2.06"], "heights_over_the_clean_slab's_highest_atom_but_H_ang": [1.62, 1.62, 1.64, 1.64], "largest_move_of_a_slab_atom_but_H_ang": 0.35, "bader_charge_e": -1.24, "atoms'_Hirshfeld_moments_muB": [0.3, 0.3, 0.7, 0.7], "moment_of_the_cell_muB": 2.0, "highest_filled_and_lowest_empty_level_on_the_mesh_from_the_vacuum_eV": [-4.41, -3.93], "binding_within_the_cluster_lifted_off_and_frozen_eV": 5.11, "binding_of_that_frozen_cluster_to_the_slab_eV": 11.19, "distance_to_its_periodic_image_ang": 5.2, "atoms_from_its_middle_ang": ["Rh 1.22 0.64 -0.01", "Rh -1.21 -0.65 -0.01", "Rh 3.46 1.85 0.01", "Rh -3.47 -1.85 0.01"], "nearest_slab_atoms_ang": ["N -0.80 -1.76 -1.63", "N 1.91 -0.31 -1.63", "N -3.52 -3.23 -1.52", "N 4.64 1.13 -1.52", "Al -4.94 -0.50 -1.53", "Al 3.17 3.83 -1.53", "Al -2.27 0.98 -1.62", "Al 0.45 2.43 -1.62", "Al 3.01 1.00 -2.46", "Al -2.51 -1.94 -2.46", "Al 0.24 -0.44 -2.49", "N 2.10 2.66 -2.54", "N -3.37 -0.27 -2.54", "N -0.63 1.19 -2.56", "Al -5.21 -3.48 -2.36", "Al 5.79 2.40 -2.36"]}, "heaped": {"shape": "three-dimensional", "raised_atoms": 1, "distances_between_neighbours_ang": [2.38, 2.43, 2.49, 2.49, 2.83, 2.83], "each_atom's_nearest_in_the_slab_ang": ["N 2.13", "Al 2.50, Al 2.50, N 2.58, N 2.58", "N 2.13", "Al 4.02"], "heights_over_the_clean_slab's_highest_atom_but_H_ang": [1.7, 1.83, 1.7, 3.63], "largest_move_of_a_slab_atom_but_H_ang": 0.23, "bader_charge_e": -0.58, "atoms'_Hirshfeld_moments_muB": [0.5, 1.4, 0.5, 1.5], "moment_of_the_cell_muB": 4.0, "highest_filled_and_lowest_empty_level_on_the_mesh_from_the_vacuum_eV": [-4.37, -3.75], "binding_within_the_cluster_lifted_off_and_frozen_eV": 9.03, "binding_of_that_frozen_cluster_to_the_slab_eV": 7.17, "distance_to_its_periodic_image_ang": 7.5, "atoms_from_its_middle_ang": ["Rh -0.65 -1.36 -0.52", "Rh -0.79 1.47 -0.38", "Rh 1.49 -0.21 -0.52", "Rh -0.05 0.10 1.42"], "nearest_slab_atoms_ang": ["N 2.41 -1.20 -2.17", "N -0.34 -2.67 -2.17", "Al -1.74 0.09 -2.23", "Al 0.89 1.49 -2.23", "N -2.62 1.70 -2.19", "N 0.04 3.13 -2.19", "Al 0.74 -1.38 -3.04", "Al -1.57 2.93 -3.02", "N -0.13 0.25 -3.23", "Al 3.52 0.07 -3.00", "Al -2.02 -2.89 -3.00", "N -2.87 -1.21 -3.06", "N 2.60 1.71 -3.06"]}}, "states_in_HSE06+D3(BJ)": {"flat": {"moment_of_the_cell_muB": 2.0, "highest_filled_and_lowest_empty_level_on_the_mesh_from_the_vacuum_eV": [-4.74, -3.38]}, "heaped": {"moment_of_the_cell_muB": 4.0, "highest_filled_and_lowest_empty_level_on_the_mesh_from_the_vacuum_eV": [-4.96, -3.09]}, "clean slab": {"band_edges_from_the_vacuum_on_a_2x2_mesh_through_Gamma_eV": [-6.3, -2.43]}, "D3's_part_of_heaped_less_flat_which_can_jump_with_coordination_eV": 0.26}, "lone_adatom": {"binding_against_the_free_atom_eV": {"r²SCAN+rVV10": 3.37, "PBEsol": 4.08, "rev-vdW-DF2": 3.67, "HSE06+D3(BJ)": 3.19}, "in_r²SCAN+rVV10": {"each_atom's_nearest_in_the_slab_ang": ["N 2.22, N 2.22, Al 2.52, Al 2.52"], "heights_over_the_clean_slab's_highest_atom_but_H_ang": [1.53], "largest_move_of_a_slab_atom_but_H_ang": 0.18, "bader_charge_e": -0.31, "atoms'_Hirshfeld_moments_muB": [1.0], "moment_of_the_cell_muB": 1.0, "highest_filled_and_lowest_empty_level_on_the_mesh_from_the_vacuum_eV": [-4.55, -3.13]}}, "free_atom's_unpaired_electrons": {"r²SCAN+rVV10": 3.0, "PBEsol": 3.0, "rev-vdW-DF2": 3.0, "HSE06+D3(BJ)": 3.0}, "bulk_metal_cohesive_energy_eV": {"r²SCAN+rVV10": 5.79, "PBEsol": 6.67, "rev-vdW-DF2": 6.11}, "clean_slab_in_r²SCAN+rVV10": {"band_edges_from_the_vacuum_on_a_2x2_mesh_through_Gamma_eV": [-5.83, -2.68]}, "other_runs": "Those of the lone adatom, the clean slab and the other references are in this pair's record of two atoms, and each smaller cluster's in its own.", "notes_on_the_results": {"doubts": ["With 4 Rh a learned potential gave a lower structure that came too near its periodic image, such as an endless chain, so a larger cell may hold a lower and longer shape."]}, "run_times": ["relaxations with a learned potential, and not DFT, 5 runs (100 atoms): 1 to 15 s each on one shared H100.", "search for a cluster's structures on the learned potential PET-MAD-S v1.6.0 (100 atoms): 604 s on 8 vCPUs (AMD EPYC).", "search for a cluster's structures on the learned potential PET-OMat-S v1.0.0 (100 atoms): 422 s on 8 vCPUs (AMD EPYC).", "r²SCAN+rVV10 points of a first look at a cluster, in the DFT code, 9 runs (100 atoms): 110 to 292 s each on 8 vCPUs (AMD EPYC, Intel Xeon).", "r²SCAN+rVV10 points of a first look at a cluster (first steps chosen on PET-MAD-S v1.6.0, corrected to them), in the DFT code, 6 runs (100 atoms): 101 to 296 s each on 8 vCPUs (AMD EPYC, Intel Xeon).", "r²SCAN+rVV10 points of a first look at a cluster (first steps chosen on PET-OMat-S v1.0.0, corrected to them), in the DFT code, 4 runs (100 atoms): 157 to 376 s each on 8 vCPUs (Intel Xeon).", "r²SCAN+rVV10 points that relax a cluster (first steps chosen on PET-OMat-S v1.0.0, corrected to them), in the DFT code, 3 runs (100 atoms): 58 to 445 s each on 8 vCPUs (AMD EPYC, Intel Xeon).", "r²SCAN+rVV10 points that relax a cluster, in the DFT code, 2 runs (100 atoms): 57 to 125 s each on 8 vCPUs (Intel Xeon).", "r²SCAN+rVV10 points that relax a cluster (first steps chosen on PET-MAD-S v1.6.0, corrected to them), in the DFT code, 2 runs (100 atoms): 79 to 193 s each on 8 vCPUs (AMD EPYC).", "r²SCAN+rVV10 points that relax a cluster, with the search for lower states (first steps chosen on PET-OMat-S v1.0.0, corrected to them), in the DFT code (100 atoms): 294 s on 16 vCPUs (AMD EPYC).", "r²SCAN+rVV10 points that relax a cluster, with the search for lower states, in the DFT code (100 atoms): 934 s on 16 vCPUs (Intel Xeon).", "PBEsol points that relax a cluster, with the search for lower states (first steps chosen on PET-OMat-S v1.0.0, corrected to them), in the DFT code (100 atoms): 207 s on 16 vCPUs (AMD EPYC).", "rev-vdW-DF2 points that relax a cluster, with the search for lower states (first steps chosen on PET-OMat-S v1.0.0, corrected to them), in the DFT code (100 atoms): 720 s on 16 vCPUs (Intel Xeon).", "HSE06+D3(BJ) single point of a cluster on its slab, with the search for lower states, in the DFT code, 2 runs (100 atoms): 100 to 138 s each on one H200.", "r²SCAN+rVV10 single points of a cluster lifted off its slab, with the search for lower states, in the DFT code, 2 runs (4 atoms): 387 to 2,574 s each on 8 vCPUs (Intel Xeon).", "PBEsol points that relax a cluster, with the search for lower states, in the DFT code (100 atoms): 236 s on 16 vCPUs (AMD EPYC).", "rev-vdW-DF2 points that relax a cluster, with the search for lower states, in the DFT code (100 atoms): 434 s on 16 vCPUs (Intel Xeon)."]}